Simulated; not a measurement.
{"formula": "KBa3NpS6", "space_group": "R-3c", "property": "effective masses", "method": {"name": "r²SCAN+rVV10 without spin–orbit coupling or phonons, as the bare bands' conductivity masses, averaged over each edge's carriers at 300 K", "program": "The DFT code and BoltzTraP2 26.3.1"}, "notes": ["A carrier's mass is the harmonic mean over directions.", "The distance to the next band is the least at one k-point, among the states within 0.1 eV of the edge.", "The moments are held in their order, which a real crystal may have lost at 300 K. Another order, even of nearly the same energy, can halve or double a heavy mass.", "In reality an actinide's 5f bands are much changed by spin–orbit coupling and by correlation, which are left out, so the figures for any edge that is made of them are only a rough guide.", "Coordinates of k are in the reciprocal axes of the conventional cell.", "The remaining notes are on the crystal's structure and ground state.", "A partly filled 5f shell has several states in r²SCAN, and a calculation can end in one that is up to 0.1 eV per atom above the lowest, with another gap and another ranking of the magnetic orders.", "The ground state's moments on neptunium are the spins alone, without the orbital moments that spin–orbit coupling brings. The real moments on neptunium, and their order, may be quite different, or they may vanish.", "r²SCAN puts the filled 5f levels of neptunium too high and the empty ones too low, so the real gap may be much wider than r²SCAN's.", "The ground state's two gaps alone don't show whether spin–orbit coupling has inverted the bands.", "With spin–orbit coupling a gap in r²SCAN+rVV10 is usually too narrow, unless the bands are inverted, so it needn't be nearer the real one than the gap without.", "r²SCAN+rVV10 can choose the wrong magnetic order, or give one to a crystal that really has none."], "caution": "Some of these results are doubtful; see the notes after them.", "structure": {"cell": {"a": 12.06, "c": 15.102}, "sites": [["K", "6a", 0, 0, 0.25], ["Ba", "18e", 0.3682, 0, 0.25], ["Np", "6b", 0, 0, 0], ["S", "36f", 0.026, 0.1895, 0.4001]], "relaxed_in": "r²SCAN+rVV10", "starting_structure": "a guess, made by putting other elements into another crystal's structure, and relaxing or resizing it with learned potentials"}, "values": {"electron_mass_mₑ": 4.6, "electron_masses_by_direction_mₑ": {"in the ab plane": 4.4, "along c": 4.9}, "electron_density_of_states_mass_mₑ": 7.2, "effective_density_of_conduction_states_at_300_K_per_cm3": 4.8e+20, "conduction_bottom_at": "zone-boundary point k = (0, 0, 1.5)", "distance_to_the_next_conduction_band_of_its_spin_eV": 0.0, "hole_mass_mₑ": 3.8, "hole_masses_by_direction_mₑ": {"in the ab plane": 3.0, "along c": 8.6}, "hole_density_of_states_mass_mₑ": 3.1, "effective_density_of_valence_states_at_300_K_per_cm3": 1.4e+20, "valence_top_at": "Γ", "distance_to_the_next_valence_band_of_its_spin_eV": 0.27}, "ground_state": {"method": "r²SCAN+rVV10", "program": "dft", "energy_above_hull_meV_per_atom": 1, "magnetic_order": "antiferromagnetic"}, "notes_on_the_results": {"notes": ["Spin–orbit coupling, which is left out, takes much of r²SCAN+rVV10's gap, so the real masses may be far from these, and even several times lighter.", "Two bands of one spin meet at the conduction bottom, to within 5 meV.", "HSE06 puts the valence top at zone-boundary point k = (0, 0.5, 1), so the holes' masses may differ from these.", "The gap of these bands, 0.84 eV, is well under HSE06's, 1.89, so their edges may be other states than the real ones, or have other shapes."], "on_the_method": {"known_error": "We have no test on magnets or on bands as narrow as its electrons' and holes', whose masses depend strongly on the functional, and whose real carriers often hop as small polarons."}}, "run_times": {"this_property": ["r²SCAN+rVV10 single point with band energies, 5 runs (22 atoms, 54 k-points, spin-polarised): from 89 s (bands at 20 k-points) to 6.6 min (bands at 320 k-points) on 16 vCPUs (Intel Xeon), summing to 18 min.", "BoltzTraP2, band interpolation and Boltzmann transport (22 atoms, 14 bands, 260 irreducible k-points): 4 s on 4 vCPUs (Intel Xeon).", "Together these used 4.7 vCPU-hours."]}}